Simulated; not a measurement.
{"material": "amorphous Si₄₉Al₃₉Sr₁₂ oxynitride with 9% N", "family": "silicate, aluminate and oxynitride glasses", "design": {"Al": 39, "Mg": 0, "Sr": 12, "La": 0, "Y": 0, "Sc": 0, "Ta": 0, "Ti": 0, "nitrogen": 9}, "nominal_atomic_percent": {"Si": 18.76, "Al": 14.93, "Sr": 4.59, "O": 56.17, "N": 5.55}, "method": "One small cell of this glass, which a learned potential quenched from the melt. r²SCAN in the DFT code relaxed the atoms without spin, in a cell whose volume the potential had set, and HSE06 was run on the result. A gap lies between a cell's highest filled and lowest empty levels at Γ, so tail and defect states count. The formation energy is from the elements' crystals and O₂ and N₂ molecules, with no correction. The quench is many orders of magnitude faster than any real melt's, and the glass has no hydrogen or pores, so a deposited film may be denser or lighter. This composition may crystallise, unmix or lose nitrogen when it is really melted.", "check_against_measurements": "None of these values has been checked against measurements.", "atoms_in_the_cell": {"Al": 12, "N": 4, "O": 45, "Si": 15, "Sr": 3}, "shows_crystalline_order": false, "formation_energy_ev_per_atom": -2.889, "r2scan_gap_ev": 3.823, "hse06_gap_ev": 4.787, "relaxation": {"converged": true, "steps": 6, "energy_change_ev": -0.077, "largest_force_left_ev_per_angstrom": 0.035}, "structure_from_the_learned_potential": {"cubic_cell_side_angstrom": 10.219, "positions_angstrom": {"Al": [[0.307, 2.7, 6.301], [8.072, 5.236, 6.77], [8.976, 0.569, 0.82], [3.327, 7.176, 6.494], [9.842, 2.48, 9.32], [1.151, 0.96, 4.229], [4.712, 8.753, 1.711], [7.512, 4.865, 1.965], [2.677, 3.004, 8.423], [8.749, 8.135, 5.68], [5.925, 1.317, 2.152], [3.908, 5.575, 0.156]], "N": [[3.612, 3.936, 7.09], [6.534, 4.214, 6.968], [8.04, 2.528, 8.704], [8.87, 9.18, 1.703]], "O": [[5.086, 10.193, 5.484], [4.507, 9.584, 9.003], [0.774, 7.586, 2.028], [2.871, 0.789, 4.377], [9.826, 0.656, 9.509], [0.816, 10.067, 2.957], [5.491, 1.993, 9.467], [3.85, 4.243, 4.302], [0.958, 2.566, 7.982], [2.387, 6.016, 5.601], [9.72, 2.192, 1.125], [1.409, 3.766, 5.48], [1.962, 6.163, 0.302], [4.245, 7.515, 0.413], [6.207, 4.934, 3.172], [4.047, 5.15, 1.813], [0.047, 7.628, 9.56], [4.977, 2.713, 2.402], [7.403, 9.158, 5.306], [6.35, 8.313, 1.904], [2.191, 8.835, 0.016], [9.801, 8.143, 4.257], [2.954, 7.551, 8.158], [8.265, 6.424, 5.497], [0.092, 4.181, 9.763], [6.687, 0.84, 3.615], [7.266, 1.307, 0.895], [8.899, 4.167, 2.778], [3.035, 1.416, 9.159], [4.691, 0.287, 1.118], [0.352, 2.371, 3.618], [0.436, 1.011, 5.846], [3.004, 8.711, 5.744], [4.168, 8.808, 3.371], [7.133, 1.491, 6.226], [9.228, 8.432, 7.357], [8.115, 6.487, 1.677], [7.731, 8.074, 9.736], [4.912, 5.377, 8.988], [1.108, 4.222, 1.933], [4.897, 6.323, 6.495], [8.588, 6.041, 8.198], [2.746, 4.02, 9.908], [6.951, 3.901, 0.63], [8.918, 3.554, 6.411]], "Si": [[4.407, 0.831, 9.747], [2.88, 4.43, 5.619], [8.88, 7.523, 8.694], [4.739, 4.208, 2.913], [1.177, 7.612, 0.462], [1.369, 4.593, 0.369], [5.036, 4.914, 7.435], [7.763, 7.986, 1.176], [10.085, 3.168, 2.354], [3.55, 8.344, 9.392], [3.736, 9.712, 4.698], [7.504, 2.811, 7.11], [10.107, 8.804, 2.793], [6.624, 0.363, 5.149], [6.956, 2.557, 9.986]], "Sr": [[0.334, 5.756, 4.043], [6.077, 7.087, 4.311], [1.052, 9.966, 7.879]]}}, "structure_relaxed_by_dft": {"cubic_cell_side_angstrom": 10.219, "positions_angstrom": {"Al": [[0.31, 2.702, 6.289], [8.063, 5.237, 6.782], [8.988, 0.557, 0.812], [3.339, 7.169, 6.497], [9.834, 2.468, 9.308], [1.178, 0.999, 4.21], [4.717, 8.757, 1.725], [7.513, 4.868, 1.955], [2.673, 3.015, 8.41], [8.773, 8.132, 5.69], [5.938, 1.318, 2.167], [3.907, 5.549, 0.152]], "N": [[3.613, 3.952, 7.098], [6.533, 4.208, 6.965], [8.034, 2.511, 8.698], [8.88, 9.177, 1.714]], "O": [[5.109, 10.143, 5.492], [4.451, 9.599, 8.996], [0.794, 7.61, 2.051], [2.89, 0.793, 4.407], [9.832, 0.642, 9.5], [0.819, 10.092, 2.953], [5.481, 2.008, 9.474], [3.855, 4.257, 4.303], [0.96, 2.546, 7.968], [2.393, 6.015, 5.595], [9.702, 2.201, 1.105], [1.419, 3.76, 5.476], [1.934, 6.165, 0.296], [4.237, 7.53, 0.418], [6.204, 4.947, 3.17], [4.05, 5.145, 1.811], [10.206, 7.582, 9.611], [4.976, 2.705, 2.412], [7.44, 9.155, 5.296], [6.353, 8.312, 1.904], [2.145, 8.822, 10.212], [9.839, 8.149, 4.273], [2.974, 7.513, 8.172], [8.294, 6.418, 5.505], [0.079, 4.179, 9.723], [6.693, 0.808, 3.609], [7.267, 1.294, 0.893], [8.895, 4.174, 2.784], [3.025, 1.444, 9.181], [4.697, 0.287, 1.125], [0.381, 2.41, 3.598], [0.426, 1.021, 5.814], [3.012, 8.699, 5.748], [4.169, 8.804, 3.378], [7.142, 1.495, 6.199], [9.253, 8.417, 7.371], [8.12, 6.491, 1.662], [7.709, 8.112, 9.735], [4.938, 5.367, 9.002], [1.086, 4.228, 1.894], [4.91, 6.32, 6.505], [8.506, 6.053, 8.228], [2.737, 4.04, 9.892], [6.961, 3.885, 0.631], [8.925, 3.559, 6.437]], "Si": [[4.398, 0.841, 9.756], [2.886, 4.428, 5.62], [8.848, 7.527, 8.702], [4.747, 4.205, 2.922], [1.146, 7.605, 0.47], [1.346, 4.596, 0.331], [5.045, 4.912, 7.443], [7.764, 7.99, 1.172], [10.074, 3.176, 2.338], [3.523, 8.34, 9.401], [3.744, 9.707, 4.711], [7.506, 2.805, 7.104], [10.118, 8.826, 2.811], [6.636, 0.345, 5.147], [6.964, 2.541, 9.987]], "Sr": [[0.348, 5.749, 4.029], [6.082, 7.085, 4.345], [1.059, 10.001, 7.846]]}}, "run_times": ["a learned potential's quench at 7 K/ps in LAMMPS, 4 melts to a run, 4 runs (399 to 402 atoms): 2,707 to 3,146 s each on 4 vCPUs (Intel Xeon).", "a learned potential's quench of 6 small cells in LAMMPS (81 atoms): 184 s on 4 vCPUs (Intel Xeon).", "r²SCAN relaxation, 6 runs (78 to 81 atoms): 23 to 72 s each on 16 vCPUs (AMD EPYC, Intel Xeon).", "r²SCAN single point, 6 runs (78 to 81 atoms): 7 to 15 s each on 16 vCPUs (AMD EPYC, Intel Xeon).", "HSE06 single point, 6 runs (78 to 81 atoms): 20 to 43 s each on 16 vCPUs (AMD EPYC, Intel Xeon)."]}